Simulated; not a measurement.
{"property": "migration barrier, by several methods", "host": "CaS", "host_structure": "rock-salt", "defect": "vacancy of Ca", "charge": -2, "unpaired_electrons": 0, "definition": "One hop of an atom of Ca into the fully charged vacancy, over the shortest distance between two sites of that element (in r²SCAN's perfect crystal, 4.03 Å), counted from the lower of its two ends. It had one elastic band, and no other path or form was sought, so it needn't be the barrier to long-range diffusion. That charge needn't be the stable one.", "in_every_method": "The structures are r²SCAN's, in fixed supercells on the host's r²SCAN lattice, and the other methods' values are at those. A method shares the doubts of those that it builds on. There is no zero-point, thermal or spin–orbit term, and the two functionals have no added dispersion term. The supercells have no spin polarisation. A charged cell has a uniform background, and no correction, which would nearly cancel in a barrier.", "check_against_measurements": "The measured barriers were in cubic halides, LiH, MgO and SrTiO₃, and all but one were under 1 eV, so they say little of other oxides, nitrides or higher charges, whose errors may be several times as large.", "methods": [{"method": "r²SCAN", "program": "dft", "how": "Plane-wave PAW DFT at 520 eV, in 216 sites. The structures were relaxed with Γ alone, and the value is from single points with one mean-value k-point.", "known_error": "It missed 18 measured barriers of vacancies in simple salts and oxides by 0.10 eV on average (at worst 0.34 too low).", "barrier_eV": 1.9, "energies_of_the_band's_images_as_relaxed_eV": [0.0, 0.38, 1.4, 1.89, 1.4, 0.38, 0.0]}, {"method": "HSE06", "program": "dft", "how": "r²SCAN's value, plus the change from r²SCAN to HSE06 in self-consistent single points, in 64 sites at 520 eV with one mean-value k-point.", "known_error": "It missed 18 measured barriers of vacancies in simple salts and oxides by 0.12 eV on average (at worst 0.38 too low).", "barrier_eV": 1.84}, {"method": "RPA+ on r²SCAN's orbitals", "program": "dft", "how": "r²SCAN's value, plus the change from r²SCAN to exact exchange with random-phase correlation and a local short-range correction, evaluated once on r²SCAN's orbitals. That is for the whole cell of 64 sites at 500 eV, without the cores' correlation, at the one k-point (½, ½, 0).", "known_error": "It missed 18 measured barriers of vacancies in simple salts and oxides by 0.09 eV on average (at worst 0.33 too low). Another k-point moved its change by up to 0.24 eV in a test with a small gap, and by 0.03 or less in four others.", "barrier_eV": 1.96, "each_run_with_its_scf": ["14.9 minutes on 32 vCPUs, with 18 GiB", "13.2 minutes on 32 vCPUs, with 18 GiB"]}, {"method": "RPA+ on HSE06's orbitals", "program": "dft", "how": "HSE06's value, plus the change from HSE06 to exact exchange with random-phase correlation and a local short-range correction, evaluated once on HSE06's orbitals. That is for the whole cell of 64 sites at 500 eV, without the cores' correlation, at the one k-point (½, ½, 0).", "known_error": "It missed 18 measured barriers of vacancies in simple salts and oxides by 0.09 eV on average (at worst 0.34 too low). Other k-points moved its change by up to 0.05 eV in five hops in Si and Ge.", "barrier_eV": 1.96, "each_run_with_its_scf": ["15.4 minutes on 32 vCPUs, with 21 GiB", "16.5 minutes on 32 vCPUs, with 21 GiB"]}, {"method": "CCSD(T) embedded in RPA+", "program": "dft", "how": "The value in RPA+ on HSE06's orbitals, plus the change when coupled cluster with singles, doubles and perturbative triples replaces it for 64 electrons on and around 1 Ca and 7 S, in the same cell and at the same k-point. It keeps about 8 to 11 virtual natural orbitals for each occupied one, with an MP2 correction for more. The rest of the crystal stays in RPA+.", "known_error": "It missed 18 measured barriers of vacancies in simple salts and oxides by 0.09 eV on average (at worst 0.34 too low). A larger region or more virtual orbitals moved it by up to 0.03 eV in five simple closed-shell hops.", "barrier_eV": 1.98, "each_run_with_its_scf_and_rpa": ["53.8 minutes on 32 vCPUs, with 40 GiB", "50.5 minutes on 32 vCPUs, with 40 GiB"]}], "warnings_in_those_runs": {"correlation_precision": "With these settings, the correlated method runs partly below double precision."}, "structures": {"about": "r²SCAN's places in the smaller cell, in Å, of the atoms near the change, at the minimum and then at the saddle, where like atoms are paired by nearness. A star marks CCSD(T)'s region.", "unit_cell_ang": [[5.696, 0.0, 0.0], [0.0, 5.696, 0.0], [0.0, 0.0, 5.696]], "supercell_ang": [[11.391, 0.0, 0.0], [0.0, 11.391, 0.0], [0.0, 0.0, 11.391]], "atoms": ["Ca* 0.00 0.00 0.00 → -1.37 0.38 1.37", "S* 0.16 0.00 2.79 → 0.39 0.00 3.12", "S* -2.79 0.00 -0.16 → -3.12 -0.01 -0.39", "S* 0.06 -2.86 -0.06 → -0.01 -2.88 0.01", "S* 0.06 2.86 -0.06 → -0.07 2.79 0.06", "S* 2.90 0.00 -0.08 → 2.91 -0.01 -0.04", "S* 0.08 0.00 -2.90 → 0.04 -0.01 -2.91", "S* -2.79 2.95 2.79 → -2.67 2.79 2.67"]}, "run_times": ["r²SCAN relaxation of the crystal, in the DFT code (8 atoms): 10 s on 16 vCPUs (AMD EPYC).", "r²SCAN relaxation, in the DFT code, 4 runs (63 to 215 atoms): 13 to 79 s each on 16 vCPUs (AMD EPYC).", "r²SCAN elastic band, in the DFT code, 2 runs (63 to 215 atoms): 39 to 150 s each on 32 vCPUs (AMD EPYC).", "r²SCAN single point, in the DFT code, 4 runs (63 to 215 atoms): 9 to 88 s each on 16 vCPUs (AMD EPYC).", "HSE06 single point, in the DFT code, 2 runs (63 atoms): 42 to 49 s each on 16 vCPUs (AMD EPYC).", "RPA+ single point on r²SCAN's orbitals, in the DFT code, 2 runs (63 atoms): 796 to 895 s each on 32 vCPUs (AMD EPYC).", "RPA+ single point on HSE06's orbitals, in the DFT code, 2 runs (63 atoms): 928 to 992 s each on 32 vCPUs (AMD EPYC).", "CCSD(T) within RPA+ single point on HSE06's orbitals, in the DFT code, 2 runs (63 atoms): 3,035 to 3,226 s each on 32 vCPUs (AMD EPYC)."]}